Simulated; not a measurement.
{"material": "I4/mmm Ba₂ZnN₂(110) on Ibam Ba₂ZnSb₂(110)", "family": "junctions of semiconductors and insulators", "design": {"substrate": "Ba2ZnSb2", "film": "Ba2ZnN2", "fit": 1}, "method": "One abrupt interface between two stoichiometric slabs in vacuum, at 0 K, with the film strained to the substrate. Indices are on the axes of each space group's standard setting. Each crystal was relaxed beforehand in r²SCAN+rVV10 in VASP. The learned potential PET-MAD ranked its faces and endings, and with D3 chose the arrangement, and but for magnetic metals and some other magnets set the film's thinning and inner displacements and each slab's far face, which DFT holds as they are. r²SCAN+rVV10 in our DFT code (PAW, 480 eV, dipole correction) relaxed up to 6 Å on each side of the interface, and the same atoms of each slab alone, for up to three pairs of endings. The values are those of the pair with the highest work of separation less the cost of its two cuts, which is the potential's less what the bare slabs gain in DFT. Band edges are those of the unstrained bulk crystals in HSE06, plus any spin–orbit shift from r²SCAN in VASP, lined up by the atoms' potentials in each slab's middle, and followed to the interface along any field there.", "check_against_measurements": {"summary": "The valence offsets were compared with published measurements on 103 pairs, whatever face was measured, and the conduction offsets on 40, many of them derived from measured gaps. They were 0.91 and 0.93 eV off (root mean square). Half of the valence offsets were within 0.38 eV, but 19 missed by over 1 eV, and the worst by 3.9 eV. Sorted afterwards, those with a face that is said to be made neutral by a partly filled plane, or with a warning of a field, did no better than predicting no change, and those with a gap of over 6 eV were about 1.2 eV off. The work and the dipole are unchecked. About a fifth of the library was added after this comparison: most of its magnets, ordered alloys and semimetals, every crystal of over 24 atoms, and those with Pr, Nd or a noble gas.", "properties": {"valence offset": {"bar": "missed, with a mean error in a change of 0.92 eV, against a bar of 0.35 and 1.76 for predicting no change", "least_change_taken_as_resolved": "0.95 eV"}, "conduction offset": {"bar": "missed, with a mean error in a change of 0.70 eV, against a bar of 0.35 and 1.42 for predicting no change", "least_change_taken_as_resolved": "0.95 eV"}}}, "known_limit": "Our DFT code often warns that a k-mesh, which is shifted off Γ, lacks the crystal's symmetry. For 107 bulk crystals with that warning, the HSE06 gaps were within 0.1 eV of VASP's. Its effect on the slabs is untested.", "warnings": ["Nothing tests how far the two crystals would react in time, or whether this interface could be grown. Other faces, endings or oxygen contents can give very different values."], "caution": "Some of these results are doubtful; see the notes after them.", "substrate": {"formula": "Ba2ZnSb2", "space_group": "Ibam", "lattice_lengths_A": [7.205, 14.174, 6.968], "face": "(110)", "cells_in_the_ending": 1, "outer_planes_before_relaxing": "Ba, Sb at 0.8 Å, Ba at 1.8 Å, Sb at 2.2 Å", "on_the_relaxed_bare_face": "each element's outermost atom lies at a depth of 0.0 Å for Ba, 0.5 Å for Sb and 2.6 Å for Zn", "hse06_gap_eV": 0.62, "r2scan_rvv10_gap_without_spin_orbit_coupling_eV": 0.56, "spin_orbit_coupling_included": true, "bare_ionisation_energy_eV": 2.6, "bare_electron_affinity_eV": 1.99}, "film": {"formula": "Ba2ZnN2", "space_group": "I4/mmm", "lattice_lengths_A": [4.146, 4.146, 12.914], "face": "(110)", "cells_in_the_ending": 1, "outer_planes_before_relaxing": "Ba₂ZnN₂, Ba₂ZnN₂ at 2.9 Å", "on_the_relaxed_bare_face": "each element's outermost atom lies at a depth of 0.0 Å for Ba, 0.1 Å for Zn and 0.2 Å for N", "note": "The lattice lengths are the unstrained crystal's, and the bare levels the strained film's.", "hse06_gap_eV": 1.18, "r2scan_rvv10_gap_without_spin_orbit_coupling_eV": 0.67, "spin_orbit_coupling_included": true, "bare_ionisation_energy_eV": 3.2, "bare_electron_affinity_eV": 2.02}, "fit": "3 cells of Ba₂ZnN₂(110) on 2 of Ba₂ZnSb₂(110), with [1-1-1] along [001], in 110.8 Å² and 200 atoms; the film is strained by −0.5% and −2.0% in the plane and +1.0% along its normal", "values": {"valence_offset_eV": -1.13, "conduction_offset_eV": -0.56, "work_of_separation_J_per_m2": 0.48, "shortest_distance_across_A": 2.76, "interface_dipole_eV": -0.53, "alignment": "staggered (type II), with the lower conduction edge in Ba₂ZnN₂ and the higher valence edge in Ba₂ZnSb₂"}, "standard_errors": {"valence_offset_eV": 0.2, "conduction_offset_eV": 0.2, "interface_dipole_eV": 0.2}, "definitions": {"valence_offset_eV": "The film's valence edge less the substrate's.", "conduction_offset_eV": "The film's conduction edge less the substrate's.", "work_of_separation_J_per_m2": "The energy to part the interface into two relaxed slabs, with the film still strained.", "shortest_distance_across_A": "The shortest distance between an atom of the substrate and one of the film.", "interface_dipole_eV": "How far joining raises the film's levels against the substrate's, from where a common vacuum level puts them.", "standard_errors": "Rough allowances for tied endings, a field in a slab, charge in r²SCAN's bands or a semimetal's gap on the k-mesh. They aren't statistical, and leave out the method's own error."}, "search": ["the learned potential PET-MAD, with D3's dispersion, relaxed 32 placings, and has a work of separation of 0.53 J/m² for this one", "Ba₂ZnSb₂ ends, before relaxing and in one cell of its face, in Ba, Sb at 0.8 Å, Ba at 1.8 Å, Sb at 2.2 Å", "Ba₂ZnN₂ ends, before relaxing and in one cell of its face, in Ba₂ZnN₂, Ba₂ZnN₂ at 2.9 Å"], "other_endings": [], "bonding": "shortest distance across 2.76 Å (N–Ba, the film's atom first); contacts within 1.17 times their covalent radii and 0.7 Å of both atoms' shortest: N–Ba 3.6 per nm² at 2.76–3.21 Å, Ba–Ba 0.9 per nm² at 3.28 Å, Zn–Ba 0.9 per nm² at 3.29 Å, Ba–Sb 3.6 per nm² at 3.65–3.90 Å", "structure": {"cell_A": [[6.968, 0.0, 0.0], [0.0, 15.9, 0.0], [0.0, 0.0, 61.44]], "symbols": "Ba Sb Ba Sb Zn Zn Sb Ba Sb Ba Ba Sb Ba Sb Zn Zn Sb Ba Sb Ba Ba Sb Ba Sb Zn Zn Sb Ba Sb Ba Ba Sb Ba Sb Zn Zn Sb Ba Sb Ba Ba Sb Ba Sb Zn Zn Sb Ba Sb Ba Ba Sb Ba Sb Zn Zn Sb Ba Sb Ba Ba Sb Ba Sb Zn Zn Sb Ba Sb Ba Ba Sb Ba Sb Zn Zn Sb Ba Sb Ba Ba Ba Zn N N Ba Ba Zn N N Ba Ba Zn N N Ba Ba Zn N N Ba Ba Zn N N Ba Ba Zn N N Ba Ba Zn N N Ba Ba Zn N N Ba Ba Zn N N Ba Ba Zn N N Ba Ba Zn N N Ba Ba Zn N N Ba Ba Zn N N Ba Ba Zn N N Ba Ba Zn N N Ba Ba Zn N N Ba Ba Zn N N Ba Ba Zn N N Ba Ba Zn N N Ba Ba Zn N N Ba Ba Zn N N Ba Ba Zn N N Ba Ba Zn N N Ba Ba Zn N N", "substrate_atoms": 80, "positions_from_the_learned_potential_A": [[6.97, 1.15, 6.96], [3.48, 1.13, 7.52], [3.48, 4.51, 8.59], [6.97, 3.84, 8.93], [1.8, 1.83, 9.58], [5.16, 1.83, 9.58], [3.48, 7.71, 10.12], [6.97, 7.02, 10.49], [3.48, 2.56, 11.59], [6.97, 2.6, 12.31], [3.48, 5.77, 13.16], [6.97, 5.8, 13.92], [3.48, 1.28, 14.92], [6.97, 0.65, 15.34], [5.23, 6.53, 15.95], [1.74, 6.53, 15.95], [3.48, 4.46, 16.56], [0.0, 3.83, 16.98], [6.97, 7.25, 17.98], [3.48, 7.29, 18.73], [3.48, 2.51, 19.58], [6.97, 2.54, 20.34], [6.97, 5.96, 21.34], [3.48, 5.33, 21.76], [5.23, 3.26, 22.37], [1.74, 3.26, 22.37], [3.48, 1.2, 22.98], [0.0, 0.57, 23.4], [6.97, 3.99, 24.4], [3.48, 4.02, 25.15], [0.0, 7.19, 26.01], [3.38, 7.21, 26.61], [0.05, 2.76, 27.73], [3.65, 2.05, 28.05], [5.42, 0.01, 28.7], [1.94, 0.08, 28.79], [6.82, 5.78, 29.49], [2.87, 4.5, 30.5], [0.29, 0.91, 30.74], [3.94, 0.83, 31.38], [3.48, 9.1, 6.96], [6.97, 9.08, 7.52], [6.97, 12.46, 8.59], [3.48, 11.79, 8.93], [5.28, 9.78, 9.58], [1.68, 9.78, 9.58], [6.97, 15.66, 10.12], [3.48, 14.97, 10.49], [6.97, 10.51, 11.59], [3.48, 10.55, 12.31], [0.0, 13.72, 13.16], [3.48, 13.75, 13.92], [6.97, 9.23, 14.92], [3.48, 8.6, 15.34], [1.74, 14.48, 15.95], [5.23, 14.48, 15.95], [6.97, 12.41, 16.56], [3.48, 11.78, 16.98], [3.48, 15.2, 17.98], [6.97, 15.24, 18.73], [0.0, 10.46, 19.58], [3.48, 10.49, 20.34], [3.48, 13.91, 21.34], [6.97, 13.28, 21.76], [1.74, 11.21, 22.37], [5.23, 11.21, 22.37], [6.97, 9.15, 22.98], [3.48, 8.52, 23.4], [3.48, 11.94, 24.4], [6.97, 11.97, 25.15], [3.48, 15.14, 26.01], [0.14, 15.19, 26.77], [3.62, 10.53, 27.94], [0.19, 10.15, 28.11], [1.68, 7.72, 28.74], [4.64, 7.01, 28.86], [3.69, 13.87, 29.48], [0.23, 13.32, 29.78], [3.26, 8.09, 30.87], [6.61, 8.77, 31.1], [4.53, 15.63, 54.48], [1.29, 13.91, 54.48], [0.58, 1.52, 54.46], [2.23, 0.78, 54.33], [3.58, 12.86, 54.34], [3.45, 12.94, 51.55], [2.37, 0.7, 51.55], [6.39, 14.77, 51.63], [1.08, 14.02, 51.63], [4.74, 15.52, 51.65], [4.6, 15.6, 48.6], [1.23, 13.93, 48.6], [0.59, 1.52, 48.6], [2.27, 0.83, 48.6], [3.57, 12.82, 48.6], [3.44, 12.95, 45.64], [2.39, 0.68, 45.64], [6.4, 14.77, 45.64], [1.1, 14.08, 45.64], [4.73, 15.47, 45.64], [4.6, 15.6, 42.68], [1.23, 13.93, 42.68], [0.59, 1.52, 42.68], [2.27, 0.83, 42.67], [3.57, 12.82, 42.68], [3.44, 12.95, 39.72], [2.39, 0.68, 39.72], [6.4, 14.77, 39.72], [1.1, 14.08, 39.71], [4.73, 15.47, 39.72], [4.56, 15.58, 36.72], [1.17, 13.92, 36.81], [0.48, 1.56, 36.79], [2.15, 0.84, 36.75], [3.56, 12.95, 36.68], [3.26, 12.98, 33.6], [2.08, 0.59, 34.07], [6.18, 14.79, 33.69], [0.85, 14.0, 34.0], [4.49, 15.56, 33.78], [6.85, 5.03, 54.48], [3.61, 3.31, 54.48], [2.9, 6.82, 54.46], [4.55, 6.08, 54.33], [5.9, 2.26, 54.34], [5.77, 2.34, 51.55], [4.7, 6.0, 51.55], [1.75, 4.17, 51.63], [3.4, 3.42, 51.63], [0.1, 4.92, 51.65], [6.92, 5.0, 48.6], [3.55, 3.33, 48.6], [2.91, 6.82, 48.6], [4.59, 6.13, 48.6], [5.89, 2.22, 48.6], [5.76, 2.35, 45.64], [4.72, 5.98, 45.64], [1.75, 4.17, 45.64], [3.43, 3.48, 45.64], [0.08, 4.87, 45.64], [6.92, 5.0, 42.68], [3.55, 3.33, 42.68], [2.91, 6.82, 42.68], [4.59, 6.13, 42.67], [5.89, 2.22, 42.68], [5.76, 2.35, 39.72], [4.72, 5.98, 39.72], [1.75, 4.17, 39.72], [3.43, 3.48, 39.71], [0.08, 4.87, 39.72], [6.94, 5.0, 36.79], [3.49, 3.39, 36.82], [2.95, 6.81, 36.69], [4.56, 6.03, 36.47], [5.79, 2.3, 36.69], [5.79, 2.48, 33.84], [5.03, 6.01, 33.61], [1.92, 4.11, 33.61], [3.5, 3.42, 33.0], [0.35, 4.81, 34.16], [2.21, 10.33, 54.48], [5.93, 8.61, 54.48], [5.23, 12.12, 54.46], [6.88, 11.38, 54.33], [1.25, 7.56, 54.34], [1.13, 7.64, 51.55], [0.05, 11.3, 51.55], [4.07, 9.47, 51.63], [5.72, 8.72, 51.63], [2.42, 10.22, 51.65], [2.27, 10.3, 48.6], [5.88, 8.63, 48.6], [5.24, 12.12, 48.6], [6.91, 11.43, 48.6], [1.25, 7.52, 48.6], [1.11, 7.65, 45.64], [0.07, 11.28, 45.64], [4.08, 9.47, 45.64], [5.75, 8.78, 45.64], [2.41, 10.17, 45.64], [2.27, 10.3, 42.68], [5.88, 8.63, 42.68], [5.24, 12.12, 42.68], [6.91, 11.43, 42.67], [1.25, 7.52, 42.68], [1.11, 7.65, 39.72], [0.07, 11.28, 39.72], [4.08, 9.47, 39.72], [5.75, 8.78, 39.71], [2.41, 10.17, 39.72], [2.35, 10.31, 36.82], [5.88, 8.64, 36.74], [5.19, 12.15, 36.7], [6.82, 11.34, 36.72], [1.3, 7.59, 36.79], [1.34, 7.62, 34.0], [0.15, 11.28, 34.06], [4.19, 9.46, 33.73], [5.91, 8.71, 33.74], [2.56, 10.22, 34.11]], "relaxed_positions_A": [[6.97, 1.15, 6.96], [3.48, 1.13, 7.52], [3.48, 4.51, 8.59], [6.97, 3.84, 8.93], [1.8, 1.83, 9.58], [5.16, 1.83, 9.58], [3.48, 7.71, 10.12], [6.97, 7.02, 10.49], [3.48, 2.56, 11.59], [6.97, 2.6, 12.31], [3.48, 5.77, 13.16], [6.97, 5.8, 13.92], [3.48, 1.28, 14.92], [6.97, 0.65, 15.34], [5.23, 6.53, 15.95], [1.74, 6.53, 15.95], [3.48, 4.46, 16.56], [0.0, 3.83, 16.98], [6.97, 7.25, 17.98], [3.48, 7.29, 18.73], [3.48, 2.51, 19.58], [6.97, 2.54, 20.34], [6.97, 5.96, 21.34], [3.48, 5.33, 21.76], [5.23, 3.26, 22.37], [1.74, 3.26, 22.37], [3.48, 1.2, 22.98], [0.0, 0.57, 23.4], [6.97, 3.99, 24.4], [3.48, 4.02, 25.15], [0.0, 7.19, 26.01], [3.36, 7.17, 26.62], [0.06, 2.74, 27.72], [3.64, 2.05, 28.08], [5.41, -0.01, 28.7], [1.94, 0.06, 28.79], [6.78, 5.77, 29.49], [2.87, 4.51, 30.52], [0.29, 0.9, 30.78], [3.93, 0.79, 31.36], [3.48, 9.1, 6.96], [6.97, 9.08, 7.52], [6.97, 12.46, 8.59], [3.48, 11.79, 8.93], [5.28, 9.78, 9.58], [1.68, 9.78, 9.58], [6.97, 15.66, 10.12], [3.48, 14.97, 10.49], [6.97, 10.51, 11.59], [3.48, 10.55, 12.31], [0.0, 13.72, 13.16], [3.48, 13.75, 13.92], [6.97, 9.23, 14.92], [3.48, 8.6, 15.34], [1.74, 14.48, 15.95], [5.23, 14.48, 15.95], [6.97, 12.41, 16.56], [3.48, 11.78, 16.98], [3.48, 15.2, 17.98], [6.97, 15.24, 18.73], [0.0, 10.46, 19.58], [3.48, 10.49, 20.34], [3.48, 13.91, 21.34], [6.97, 13.28, 21.76], [1.74, 11.21, 22.37], [5.23, 11.21, 22.37], [6.97, 9.15, 22.98], [3.48, 8.52, 23.4], [3.48, 11.94, 24.4], [6.97, 11.97, 25.15], [3.48, 15.14, 26.01], [0.15, 15.18, 26.77], [3.58, 10.5, 27.93], [0.16, 10.14, 28.12], [1.66, 7.7, 28.75], [4.6, 7.05, 28.88], [3.69, 13.82, 29.49], [0.22, 13.32, 29.74], [3.2, 8.14, 30.91], [6.54, 8.75, 31.1], [4.55, 15.65, 54.51], [1.3, 13.93, 54.51], [0.6, 1.54, 54.48], [2.25, 0.8, 54.36], [3.59, 12.88, 54.36], [3.47, 12.96, 51.58], [2.39, 0.72, 51.57], [6.41, 14.79, 51.65], [1.09, 14.04, 51.66], [4.76, 15.54, 51.67], [4.62, 15.62, 48.62], [1.25, 13.95, 48.62], [0.61, 1.54, 48.63], [2.28, 0.85, 48.62], [3.59, 12.84, 48.62], [3.46, 12.97, 45.66], [2.41, 0.7, 45.66], [6.42, 14.79, 45.66], [1.12, 14.1, 45.66], [4.75, 15.49, 45.66], [4.62, 15.62, 42.7], [1.25, 13.95, 42.7], [0.61, 1.54, 42.7], [2.28, 0.85, 42.7], [3.59, 12.84, 42.7], [3.46, 12.97, 39.74], [2.41, 0.7, 39.74], [6.42, 14.79, 39.74], [1.12, 14.1, 39.74], [4.75, 15.49, 39.74], [4.59, 15.58, 36.7], [1.2, 13.94, 36.82], [0.49, 1.58, 36.82], [2.16, 0.87, 36.78], [3.6, 12.95, 36.82], [3.25, 12.99, 33.53], [2.09, 0.64, 34.07], [6.18, 14.81, 33.72], [0.86, 14.05, 34.05], [4.48, 15.55, 33.82], [6.87, 5.05, 54.51], [3.63, 3.33, 54.51], [2.92, 6.84, 54.48], [4.57, 6.1, 54.36], [5.92, 2.28, 54.36], [5.79, 2.36, 51.58], [4.71, 6.02, 51.57], [1.77, 4.19, 51.65], [3.42, 3.44, 51.66], [0.12, 4.94, 51.67], [6.94, 5.02, 48.62], [3.57, 3.35, 48.62], [2.93, 6.84, 48.63], [4.61, 6.15, 48.62], [5.91, 2.24, 48.62], [5.78, 2.37, 45.66], [4.73, 6.0, 45.66], [1.77, 4.19, 45.66], [3.45, 3.5, 45.66], [0.1, 4.89, 45.66], [6.94, 5.02, 42.7], [3.57, 3.35, 42.7], [2.93, 6.84, 42.7], [4.61, 6.15, 42.7], [5.91, 2.24, 42.7], [5.78, 2.37, 39.74], [4.73, 6.0, 39.74], [1.77, 4.19, 39.74], [3.45, 3.5, 39.74], [0.1, 4.89, 39.74], [6.96, 5.01, 36.82], [3.5, 3.41, 36.8], [2.96, 6.83, 36.74], [4.58, 6.05, 36.53], [5.8, 2.3, 36.74], [5.82, 2.52, 33.8], [5.02, 6.04, 33.64], [1.92, 4.16, 33.65], [3.52, 3.48, 33.07], [0.35, 4.85, 34.19], [2.23, 10.35, 54.51], [5.95, 8.63, 54.51], [5.25, 12.14, 54.48], [6.9, 11.4, 54.36], [1.27, 7.58, 54.36], [1.15, 7.66, 51.58], [0.07, 11.32, 51.57], [4.09, 9.49, 51.65], [5.74, 8.74, 51.66], [2.44, 10.24, 51.67], [2.29, 10.32, 48.62], [5.9, 8.65, 48.62], [5.26, 12.14, 48.63], [6.93, 11.45, 48.62], [1.26, 7.54, 48.62], [1.13, 7.67, 45.66], [0.09, 11.3, 45.66], [4.1, 9.49, 45.66], [5.77, 8.8, 45.66], [2.43, 10.19, 45.66], [2.29, 10.32, 42.7], [5.9, 8.65, 42.7], [5.26, 12.14, 42.7], [6.93, 11.45, 42.7], [1.26, 7.54, 42.7], [1.13, 7.67, 39.74], [0.09, 11.3, 39.74], [4.1, 9.49, 39.74], [5.77, 8.8, 39.74], [2.43, 10.19, 39.74], [2.36, 10.33, 36.84], [5.89, 8.67, 36.74], [5.22, 12.16, 36.75], [6.87, 11.37, 36.72], [1.32, 7.6, 36.83], [1.35, 7.65, 34.01], [0.16, 11.31, 34.02], [4.19, 9.51, 33.79], [5.92, 8.78, 33.82], [2.56, 10.27, 34.15]], "largest_force_eV_per_A": 0.053}, "notes_on_the_results": {"warnings": ["In r²SCAN's narrower gaps the two crystals' bands overlap, so charge that passes between them may make the offsets too small."]}, "run_times": ["structure search with the learned potential PET-MAD and D3 (200 atoms): 307 s on 16 vCPUs (AMD EPYC).", "r²SCAN+rVV10 potentials and edges of a bulk crystal in our DFT code, 2 runs (5 to 10 atoms): 5 to 10 s each on 16 vCPUs (AMD EPYC).", "HSE06 band edges of a bulk crystal in our DFT code, 2 runs (5 to 10 atoms): 9 to 20 s each on 16 vCPUs (AMD EPYC, Intel Xeon).", "r²SCAN+rVV10 relaxation of a slab in our DFT code, 3 runs (80 to 200 atoms): 132 to 937 s each on 16 vCPUs (AMD EPYC).", "r²SCAN+rVV10 single point of a slab in our DFT code (200 atoms): 334 s on 60 vCPUs (AMD EPYC).", "r²SCAN+rVV10 single point of a slab in our DFT code, 2 runs (80 to 120 atoms): 104 to 119 s each on 16 vCPUs (AMD EPYC, Intel Xeon)."]}